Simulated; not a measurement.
{"formula": "La2In2Sn", "space_group": "Cmcm", "property": "plasma frequency and Fermi velocity", "method": {"name": "r²SCAN", "program": "The DFT code and BoltzTraP2 26.3.1", "known_error": "In our tests on 28 metals, its plasma frequencies missed the measured ones by 13% in the median and were mostly too high, most of all in the magnets Fe and FeSn, at 1.7 and 2.6 times the measured."}, "notes": ["BoltzTraP2 interpolated the bands from 318 irreducible k-points. The sums over the Fermi surface are at 300 K, without spin–orbit coupling. The plasma frequency is Drude's, unscreened. All electrons are taken to have one mean free path λ, which isn't calculated. Correlations that make electrons heavier are left out.", "These are the figures of the magnetic order that is given, and can change much with that order."], "caution": "The crystal's structure or ground state is in some doubt; see the notes after the results.", "structure": {"cell": {"a": 4.507, "b": 28.83, "c": 4.763}, "sites": [["La", "4c", 0, 0.0737, 0.25], ["La", "4c", 0, 0.704, 0.25], ["In", "4c", 0, 0.3815, 0.25], ["In", "4c", 0, 0.4766, 0.25], ["Sn", "4c", 0, 0.8204, 0.25]], "relaxed_in": "r²SCAN", "starting_structure": "a guess, made by putting other elements into a structure that a learned potential had relaxed, and scaling its cell"}, "values": {"plasma_frequency_eV": 2.49, "rms_fermi_velocity_1e5_m_per_s": 3.87, "resistivity_times_mean_free_path_1e-16_ohm_m2": 32.7, "lowest_plasma_frequency_eV": 1.49, "highest_plasma_frequency_eV": 3.26, "resistivity_times_mean_free_path_along_best_axis_1e-16_ohm_m2": 19.0, "resistivity_times_mean_free_path_along_worst_axis_1e-16_ohm_m2": 90.9, "spin_polarisation_of_current_percent": 17}, "ground_state": {"method": "r²SCAN", "program": "dft", "energy_above_hull_meV_per_atom": 26, "magnetic_order": "ferromagnetic", "kind_of_order_is_decided_in_this_method": false}, "notes_on_the_results": {"notes": ["The plasma frequency is 3.26 eV along a, 2.41 along c and 1.49 along b, with a root mean square of 2.49.", "The resistivity times λ is 19.0 × 10⁻¹⁶ Ω m² along a, 35.6 along c and 90.9 along b, with a harmonic mean of 32.7.", "The mean plasma frequency is 1.91 eV for the majority spin and 1.60 eV for the minority spin, which add in squares. In these sums the two spins have 0.28 and 0.21 states per eV and atom, with root-mean-square velocities of 3.93 and 3.79 × 10⁵ m/s. With one relaxation time, the current's spin polarisation is 17%, in favour of the majority spin.", "The remaining notes are on the crystal's structure and ground state.", "The magnetic order is undecided, since a rougher run with opposed spins, which are slight within the atomic spheres, ended near or below parallel spins and wasn't followed up. DFT often gives a metal weak moments that the real one lacks, so this one's may not be real."]}, "run_times": {"this_property": ["r²SCAN single point with band energies, 5 runs (10 atoms, 432 k-points, spin-polarised): from 34 s (bands at 60 k-points) to 84 s (bands at 320 k-points) on 16 vCPUs (AMD EPYC), summing to 5.0 min.", "BoltzTraP2, band interpolation and Boltzmann transport, 3 runs (10 atoms): from 3 s (11 bands, 60 irreducible k-points) to 5 s (12 bands, 318 irreducible k-points) on 4 vCPUs (AMD EPYC), summing to 11 s.", "Together these used 81 vCPU-minutes."]}}